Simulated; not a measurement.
{"material": "I-42d CuBS₂(101) on P4₂/nmc ZrO₂(001)", "family": "junctions of semiconductors and insulators", "design": {"substrate": "ZrO2 P4_2/nmc", "film": "CuBS2", "fit": 1}, "method": "One abrupt interface between two stoichiometric slabs in vacuum, at 0 K, with the film strained to the substrate. Indices are on the axes of each space group's standard setting. Each crystal was relaxed beforehand in r²SCAN+rVV10 in VASP. The learned potential PET-MAD ranked its faces and endings, and with D3 chose the arrangement, and but for magnetic metals and some other magnets set the film's thinning and inner displacements and each slab's far face, which DFT holds as they are. r²SCAN+rVV10 in our DFT code (PAW, 480 eV, dipole correction) relaxed up to 6 Å on each side of the interface, and the same atoms of each slab alone, for up to three pairs of endings. The values are those of the pair with the highest work of separation less the cost of its two cuts, which is the potential's less what the bare slabs gain in DFT. Band edges are those of the unstrained bulk crystals in HSE06, plus any spin–orbit shift from r²SCAN in VASP, lined up by the atoms' potentials in each slab's middle, and followed to the interface along any field there.", "check_against_measurements": {"summary": "The valence offsets were compared with published measurements on 103 pairs, whatever face was measured, and the conduction offsets on 40, many of them derived from measured gaps. They were 0.91 and 0.93 eV off (root mean square). Half of the valence offsets were within 0.38 eV, but 19 missed by over 1 eV, and the worst by 3.9 eV. Sorted afterwards, those with a face that is said to be made neutral by a partly filled plane, or with a warning of a field, did no better than predicting no change, and those with a gap of over 6 eV were about 1.2 eV off. The work and the dipole are unchecked. About a fifth of the library was added after this comparison: most of its magnets, ordered alloys and semimetals, every crystal of over 24 atoms, and those with Pr, Nd or a noble gas.", "properties": {"valence offset": {"bar": "missed, with a mean error in a change of 0.92 eV, against a bar of 0.35 and 1.76 for predicting no change", "least_change_taken_as_resolved": "0.95 eV"}, "conduction offset": {"bar": "missed, with a mean error in a change of 0.70 eV, against a bar of 0.35 and 1.42 for predicting no change", "least_change_taken_as_resolved": "0.95 eV"}}}, "known_limit": "Our DFT code often warns that a k-mesh, which is shifted off Γ, lacks the crystal's symmetry. For 107 bulk crystals with that warning, the HSE06 gaps were within 0.1 eV of VASP's. Its effect on the slabs is untested.", "warnings": ["Nothing tests how far the two crystals would react in time, or whether this interface could be grown. Other faces, endings or oxygen contents can give very different values."], "substrate": {"formula": "ZrO2", "space_group": "P4_2/nmc", "lattice_lengths_A": [3.596, 3.596, 5.201], "face": "(001)", "cells_in_the_ending": 1, "outer_planes_before_relaxing": "O, Zr at 1.0 Å, O at 2.1 Å, O at 2.6 Å", "on_the_relaxed_bare_face": "each element's outermost atom lies at a depth of 0.0 Å for O and 0.9 Å for Zr", "hse06_gap_eV": 5.69, "r2scan_rvv10_gap_without_spin_orbit_coupling_eV": 4.58, "spin_orbit_coupling_included": true, "bare_ionisation_energy_eV": 8.9, "bare_electron_affinity_eV": 3.21}, "film": {"formula": "CuBS2", "space_group": "I-42d", "lattice_lengths_A": [4.974, 4.974, 9.012], "face": "(101)", "cells_in_the_ending": 1, "outer_planes_before_relaxing": "Cu, S at 0.5 Å, Cu at 1.1 Å, S at 1.9 Å", "on_the_relaxed_bare_face": "each element's outermost atom lies at a depth of 0.0 Å for S, 0.1 Å for Cu and 1.8 Å for B", "note": "The lattice lengths are the unstrained crystal's, and the bare levels the strained film's.", "hse06_gap_eV": 2.74, "r2scan_rvv10_gap_without_spin_orbit_coupling_eV": 1.91, "spin_orbit_coupling_included": true, "bare_ionisation_energy_eV": 5.62, "bare_electron_affinity_eV": 2.88}, "fit": "2 cells of CuBS₂(101) on 4 of ZrO₂(001), with [010] along [110], in 51.7 Å² and 164 atoms; the film is strained by +2.2% and −1.2% in the plane and −0.6% along its normal", "values": {"valence_offset_eV": 3.24, "conduction_offset_eV": 0.28, "work_of_separation_J_per_m2": 0.74, "shortest_distance_across_A": 1.94, "interface_dipole_eV": -0.04, "alignment": "staggered (type II), with the lower conduction edge in ZrO₂ and the higher valence edge in CuBS₂"}, "standard_errors": {}, "definitions": {"valence_offset_eV": "The film's valence edge less the substrate's.", "conduction_offset_eV": "The film's conduction edge less the substrate's.", "work_of_separation_J_per_m2": "The energy to part the interface into two relaxed slabs, with the film still strained.", "shortest_distance_across_A": "The shortest distance between an atom of the substrate and one of the film.", "interface_dipole_eV": "How far joining raises the film's levels against the substrate's, from where a common vacuum level puts them."}, "search": ["the learned potential PET-MAD, with D3's dispersion, relaxed 32 placings of 2 pairs of endings, and has a work of separation of 0.83 J/m² for this one", "ZrO₂ ends, before relaxing and in one cell of its face, in O, Zr at 1.0 Å, O at 2.1 Å, O at 2.6 Å", "CuBS₂ ends, before relaxing and in one cell of its face, in Cu, S at 0.5 Å, Cu at 1.1 Å, S at 1.9 Å"], "other_endings": ["in the same DFT with CuBS₂ ending in S, B at 0.3 Å, S at 0.9 Å, B at 1.4 Å, which ranks 0.15 J/m² behind: valence offset +4.01 eV, conduction offset +1.06 eV, dipole +1.48 eV and work of separation 0.59 J/m², with a bare ionisation energy of 6.36 eV for CuBS₂ and B–O nearest across (its joined cell's furthest atom, of O, moved 1.08 Å; less sure, for the start of a reaction or of mixing)"], "bonding": "shortest distance across 1.94 Å (Cu–O, the film's atom first); contacts within 1.17 times their covalent radii and 0.7 Å of both atoms' shortest: Cu–O 3.9 per nm² at 1.94–1.97 Å, S–Zr 1.9 per nm² at 2.66 Å", "structure": {"cell_A": [[3.596, 3.596, 0.0], [-7.192, 7.192, 0.0], [0.0, 0.0, 53.76]], "symbols": "O Zr O O Zr O O Zr O O Zr O O Zr O O Zr O O Zr O O Zr O O Zr O O Zr O O Zr O O Zr O O Zr O O Zr O O Zr O O Zr O O Zr O O Zr O O Zr O O Zr O O Zr O O Zr O O Zr O O Zr O O Zr O O Zr O O Zr O O Zr O S B S B S Cu S Cu S B S B S Cu S Cu S B S B S Cu S Cu S B S B S Cu S Cu S B S B S Cu S Cu S B S B S Cu S Cu S B S B S Cu S Cu S B S B S Cu S Cu S B S B S Cu S Cu S B S B S Cu S Cu", "substrate_atoms": 84, "positions_from_the_learned_potential_A": [[-1.82, 3.6, 6.88], [-1.81, 5.4, 7.82], [-3.61, 5.4, 8.76], [-1.81, 3.6, 9.49], [-0.02, 7.19, 10.46], [-3.6, 5.4, 11.47], [-1.8, 3.6, 12.07], [-1.8, 5.39, 13.08], [-3.6, 5.39, 14.12], [-1.8, 3.6, 14.64], [-3.6, 3.6, 15.68], [-3.6, 5.39, 16.72], [-1.8, 3.6, 17.24], [-1.8, 5.39, 18.28], [-3.59, 5.44, 19.32], [-1.83, 3.54, 19.91], [-0.02, 7.11, 20.89], [-3.57, 5.29, 21.88], [-1.79, 3.35, 22.7], [-1.8, 5.29, 23.44], [-3.6, 4.99, 24.45], [-1.82, 7.2, 6.88], [-1.81, 9.0, 7.82], [-3.61, 9.0, 8.76], [-1.81, 7.2, 9.49], [-3.61, 7.19, 10.46], [-3.6, 8.99, 11.47], [-1.8, 7.19, 12.07], [-5.39, 5.39, 13.08], [-3.6, 8.99, 14.12], [-1.8, 7.19, 14.64], [-3.6, 7.19, 15.68], [-3.6, 8.99, 16.72], [-1.8, 7.19, 17.24], [-5.39, 5.39, 18.28], [-3.6, 9.03, 19.31], [-1.79, 7.22, 19.9], [-3.58, 7.18, 20.93], [-3.49, 9.09, 21.87], [-1.95, 7.15, 22.61], [-5.36, 5.38, 23.47], [-3.45, 9.23, 24.5], [-5.41, 7.2, 6.88], [1.78, 1.8, 7.82], [-0.02, 1.81, 8.76], [-5.41, 7.2, 9.49], [3.58, 3.6, 10.46], [-0.01, 1.8, 11.47], [-5.4, 7.19, 12.07], [1.8, 1.8, 13.08], [0.0, 1.8, 14.12], [-5.39, 7.19, 14.64], [0.0, 0.0, 15.68], [0.0, 1.8, 16.72], [-5.39, 7.19, 17.24], [1.8, 1.8, 18.28], [0.01, 1.85, 19.32], [-5.38, 7.22, 19.93], [0.03, 0.11, 20.9], [0.48, 1.89, 21.84], [-5.09, 7.21, 22.69], [-5.17, 9.11, 23.44], [0.32, 2.08, 24.56], [1.78, 3.6, 6.88], [1.78, 5.4, 7.82], [-0.02, 5.4, 8.76], [1.78, 3.6, 9.49], [-0.02, 3.6, 10.46], [-0.01, 5.4, 11.47], [1.8, 3.6, 12.07], [-1.8, 1.8, 13.08], [0.0, 5.39, 14.12], [1.8, 3.6, 14.64], [0.0, 3.6, 15.68], [0.0, 5.39, 16.72], [1.8, 3.6, 17.24], [-1.8, 1.8, 18.28], [-0.01, 5.37, 19.31], [1.82, 3.7, 19.93], [-0.01, 3.58, 20.86], [-0.29, 5.33, 21.85], [2.07, 3.87, 22.73], [-1.73, 1.81, 23.98], [-0.13, 5.35, 24.5], [2.61, 3.66, 46.88], [-4.31, 9.21, 46.07], [-0.8, 3.13, 46.26], [-0.46, 1.36, 45.6], [-5.68, 8.29, 45.28], [0.07, 4.4, 44.54], [2.25, 4.5, 43.95], [2.26, 2.28, 43.49], [-1.03, 3.77, 42.66], [-0.91, 1.86, 42.33], [0.91, 1.45, 41.81], [-5.88, 6.82, 41.27], [1.44, 4.91, 40.95], [1.74, 2.8, 40.2], [-3.26, 10.0, 39.64], [-1.45, 2.4, 39.1], [0.66, 2.1, 38.34], [-6.42, 7.37, 38.02], [0.79, 5.16, 37.48], [1.2, 3.35, 36.94], [3.12, 3.23, 36.62], [-1.97, 2.92, 35.87], [0.22, 2.92, 35.32], [0.23, 0.72, 34.77], [0.54, 5.81, 34.01], [0.65, 3.89, 33.69], [2.47, 3.48, 33.16], [-4.31, 8.86, 32.61], [-0.6, 3.35, 32.29], [-0.29, 1.24, 31.54], [-5.29, 8.44, 30.99], [0.05, 4.43, 30.4], [2.18, 4.13, 29.71], [-4.88, 9.43, 29.35], [-1.29, 3.58, 28.76], [-0.86, 1.71, 28.29], [1.06, 1.65, 27.97], [-0.25, 4.99, 27.44], [1.81, 4.95, 26.64], [1.08, 2.97, 26.1], [-2.79, 5.46, 46.88], [-2.51, 3.82, 46.07], [-2.6, 8.53, 46.26], [-2.26, 6.76, 45.6], [-0.28, 6.49, 45.28], [-5.33, 6.19, 44.54], [-3.15, 6.3, 43.95], [-3.13, 4.07, 43.49], [-2.83, 9.16, 42.66], [-2.71, 7.26, 42.33], [-0.89, 6.84, 41.81], [-0.48, 5.03, 41.27], [-3.96, 6.71, 40.95], [-3.65, 4.6, 40.2], [-1.46, 4.6, 39.64], [-3.25, 7.8, 39.1], [-1.14, 7.49, 38.34], [-1.03, 5.57, 38.02], [-4.6, 6.96, 37.48], [-4.2, 5.14, 36.94], [-2.28, 5.03, 36.62], [-3.77, 8.31, 35.87], [-1.58, 8.32, 35.32], [-1.57, 6.12, 34.77], [-4.86, 7.61, 34.01], [-4.74, 5.69, 33.69], [-2.92, 5.28, 33.16], [-2.52, 3.47, 32.61], [-2.4, 8.74, 32.29], [-2.09, 6.63, 31.54], [0.11, 6.63, 30.99], [-5.32, 6.25, 30.44], [-3.19, 5.93, 29.73], [-3.07, 4.03, 29.37], [-3.07, 9.03, 28.82], [-2.68, 7.18, 28.32], [-0.75, 7.08, 28.0], [-5.46, 6.75, 27.5], [-3.43, 6.96, 26.64], [-3.87, 4.82, 26.37]], "relaxed_positions_A": [[-1.82, 3.6, 6.88], [-1.81, 5.4, 7.82], [-3.61, 5.4, 8.76], [-1.81, 3.6, 9.49], [-0.02, 7.19, 10.46], [-3.6, 5.4, 11.47], [-1.8, 3.6, 12.07], [-1.8, 5.39, 13.08], [-3.6, 5.39, 14.12], [-1.8, 3.6, 14.64], [-3.6, 3.6, 15.68], [-3.6, 5.39, 16.72], [-1.8, 3.6, 17.24], [-1.8, 5.39, 18.28], [-3.59, 5.4, 19.29], [-1.82, 3.53, 19.9], [-0.03, 7.12, 20.89], [-3.55, 5.31, 21.85], [-1.76, 3.35, 22.69], [-1.78, 5.29, 23.43], [-3.58, 4.95, 24.42], [-1.82, 7.2, 6.88], [-1.81, 9.0, 7.82], [-3.61, 9.0, 8.76], [-1.81, 7.2, 9.49], [-3.61, 7.19, 10.46], [-3.6, 8.99, 11.47], [-1.8, 7.19, 12.07], [-5.39, 5.39, 13.08], [-3.6, 8.99, 14.12], [-1.8, 7.19, 14.64], [-3.6, 7.19, 15.68], [-3.6, 8.99, 16.72], [-1.8, 7.19, 17.24], [-5.39, 5.39, 18.28], [-3.6, 8.99, 19.29], [-1.79, 7.19, 19.87], [-3.58, 7.2, 20.93], [-3.48, 9.1, 21.86], [-1.92, 7.16, 22.58], [-5.34, 5.38, 23.48], [-3.43, 9.25, 24.48], [-5.41, 7.2, 6.88], [1.78, 1.8, 7.82], [-0.02, 1.81, 8.76], [-5.41, 7.2, 9.49], [3.58, 3.6, 10.46], [-0.01, 1.8, 11.47], [-5.4, 7.19, 12.07], [1.8, 1.8, 13.08], [0.0, 1.8, 14.12], [-5.39, 7.19, 14.64], [0.0, 0.0, 15.68], [0.0, 1.8, 16.72], [-5.39, 7.19, 17.24], [1.8, 1.8, 18.28], [0.01, 1.84, 19.31], [-5.38, 7.19, 19.91], [0.03, 0.12, 20.91], [0.49, 1.88, 21.83], [-5.07, 7.22, 22.69], [-5.16, 9.13, 23.46], [0.33, 2.06, 24.56], [1.78, 3.6, 6.88], [1.78, 5.4, 7.82], [-0.02, 5.4, 8.76], [1.78, 3.6, 9.49], [-0.02, 3.6, 10.46], [-0.01, 5.4, 11.47], [1.8, 3.6, 12.07], [-1.8, 1.8, 13.08], [0.0, 5.39, 14.12], [1.8, 3.6, 14.64], [0.0, 3.6, 15.68], [0.0, 5.39, 16.72], [1.8, 3.6, 17.24], [-1.8, 1.8, 18.28], [-0.01, 5.35, 19.29], [1.83, 3.68, 19.92], [-0.01, 3.59, 20.87], [-0.27, 5.33, 21.82], [2.08, 3.87, 22.71], [-1.7, 1.81, 23.99], [-0.11, 5.33, 24.47], [2.6, 3.68, 46.86], [-4.31, 9.24, 46.05], [-0.8, 3.16, 46.24], [-0.47, 1.38, 45.58], [-5.68, 8.31, 45.25], [0.06, 4.42, 44.51], [2.25, 4.52, 43.92], [2.26, 2.3, 43.46], [-1.03, 3.79, 42.63], [-0.92, 1.88, 42.31], [0.91, 1.47, 41.79], [-5.88, 6.85, 41.24], [1.44, 4.93, 40.93], [1.74, 2.82, 40.17], [-3.26, 10.02, 39.62], [-1.45, 2.42, 39.07], [0.66, 2.12, 38.31], [-6.42, 7.39, 37.99], [0.79, 5.18, 37.46], [1.2, 3.37, 36.92], [3.12, 3.25, 36.6], [-1.98, 2.94, 35.84], [0.22, 2.95, 35.29], [0.23, 0.75, 34.75], [0.54, 5.83, 33.98], [0.65, 3.91, 33.67], [2.47, 3.5, 33.13], [-4.32, 8.88, 32.59], [-0.6, 3.37, 32.27], [-0.3, 1.26, 31.52], [-5.29, 8.45, 30.95], [0.04, 4.44, 30.37], [2.18, 4.14, 29.69], [-4.87, 9.44, 29.33], [-1.29, 3.58, 28.74], [-0.86, 1.71, 28.27], [1.05, 1.66, 27.93], [-0.27, 4.99, 27.44], [1.8, 4.97, 26.62], [1.09, 3.01, 26.08], [-2.79, 5.48, 46.86], [-2.52, 3.84, 46.05], [-2.6, 8.55, 46.24], [-2.26, 6.78, 45.58], [-0.29, 6.51, 45.25], [-5.33, 6.22, 44.51], [-3.15, 6.32, 43.92], [-3.14, 4.09, 43.46], [-2.83, 9.19, 42.63], [-2.71, 7.28, 42.31], [-0.89, 6.86, 41.79], [-0.48, 5.05, 41.24], [-3.96, 6.73, 40.93], [-3.65, 4.62, 40.17], [-1.46, 4.62, 39.62], [-3.25, 7.82, 39.07], [-1.14, 7.51, 38.31], [-1.03, 5.59, 37.99], [-4.61, 6.98, 37.46], [-4.2, 5.17, 36.92], [-2.28, 5.05, 36.6], [-3.77, 8.33, 35.84], [-1.58, 8.34, 35.29], [-1.57, 6.14, 34.75], [-4.86, 7.63, 33.98], [-4.74, 5.71, 33.67], [-2.93, 5.3, 33.13], [-2.52, 3.49, 32.59], [-2.4, 8.76, 32.27], [-2.09, 6.65, 31.52], [0.11, 6.65, 30.97], [-5.33, 6.26, 30.4], [-3.19, 5.95, 29.7], [-3.08, 4.05, 29.35], [-3.06, 9.05, 28.78], [-2.68, 7.19, 28.28], [-0.74, 7.09, 27.98], [-5.47, 6.74, 27.4], [-3.39, 6.94, 26.58], [-3.87, 4.82, 26.36]], "largest_force_eV_per_A": 0.046}, "run_times": ["structure search with the learned potential PET-MAD and D3 (164 atoms): 365 s on 16 vCPUs (AMD EPYC).", "r²SCAN+rVV10 potentials and edges of a bulk crystal in our DFT code, 2 runs (6 to 8 atoms): 4 to 5 s each on 16 vCPUs (AMD EPYC).", "HSE06 band edges of a bulk crystal in our DFT code, 2 runs (6 to 8 atoms): 6 to 9 s each on 16 vCPUs (AMD EPYC).", "r²SCAN+rVV10 relaxation of a slab in our DFT code, 5 runs (80 to 164 atoms): 50 to 2,310 s each on 16 vCPUs (AMD EPYC, Intel Xeon).", "r²SCAN+rVV10 single point of a slab in our DFT code, 5 runs (80 to 164 atoms): 33 to 214 s each on 16 vCPUs (AMD EPYC)."]}